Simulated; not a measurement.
{"material": "P-3m1 Ge₂Sb₂Te₅(0001) on F-43m VFeSb(110)", "family": "junctions of semiconductors and insulators", "design": {"substrate": "VFeSb", "film": "Ge2Sb2Te5", "fit": 1}, "method": "One abrupt interface between two stoichiometric slabs in vacuum, at 0 K, with the film strained to the substrate. Indices are on the axes of each space group's standard setting. Each crystal was relaxed beforehand in r²SCAN+rVV10 in VASP. The learned potential PET-MAD ranked its faces and endings, and with D3 chose the arrangement, and but for magnetic metals and some other magnets set the film's thinning and inner displacements and each slab's far face, which DFT holds as they are. r²SCAN+rVV10 in our DFT code (PAW, 480 eV, dipole correction) relaxed up to 6 Å on each side of the interface, and the same atoms of each slab alone, for up to three pairs of endings. The values are those of the pair with the highest work of separation less the cost of its two cuts, which is the potential's less what the bare slabs gain in DFT. Band edges are those of the unstrained bulk crystals in HSE06, plus any spin–orbit shift from r²SCAN in VASP, lined up by the atoms' potentials in each slab's middle, and followed to the interface along any field there.", "check_against_measurements": {"summary": "The valence offsets were compared with published measurements on 103 pairs, whatever face was measured, and the conduction offsets on 40, many of them derived from measured gaps. They were 0.91 and 0.93 eV off (root mean square). Half of the valence offsets were within 0.38 eV, but 19 missed by over 1 eV, and the worst by 3.9 eV. Sorted afterwards, those with a face that is said to be made neutral by a partly filled plane, or with a warning of a field, did no better than predicting no change, and those with a gap of over 6 eV were about 1.2 eV off. The work and the dipole are unchecked. About a fifth of the library was added after this comparison: most of its magnets, ordered alloys and semimetals, every crystal of over 24 atoms, and those with Pr, Nd or a noble gas.", "properties": {"valence offset": {"bar": "missed, with a mean error in a change of 0.92 eV, against a bar of 0.35 and 1.76 for predicting no change", "least_change_taken_as_resolved": "0.95 eV"}, "conduction offset": {"bar": "missed, with a mean error in a change of 0.70 eV, against a bar of 0.35 and 1.42 for predicting no change", "least_change_taken_as_resolved": "0.95 eV"}}}, "known_limit": "Our DFT code often warns that a k-mesh, which is shifted off Γ, lacks the crystal's symmetry. For 107 bulk crystals with that warning, the HSE06 gaps were within 0.1 eV of VASP's. Its effect on the slabs is untested.", "warnings": ["Spin–orbit coupling may close or invert Ge₂Sb₂Te₅'s gap, which these edges don't allow for, so they may be out by a few tenths of an eV.", "Ge₂Sb₂Te₅ is a small ordered cell, which stands for a crystal whose mixed atoms are usually disordered. Its gap and band edges may differ from a random one's by a few tenths of an eV.", "Nothing tests how far the two crystals would react in time, or whether this interface could be grown. Other faces, endings or oxygen contents can give very different values."], "caution": "Some of these results are doubtful; see the notes after them.", "substrate": {"formula": "VFeSb", "space_group": "F-43m", "lattice_lengths_A": [5.738, 5.738, 5.738], "face": "(110)", "cells_in_the_ending": 1, "outer_planes_before_relaxing": "VFeSb, VFeSb at 2.0 Å", "on_the_relaxed_bare_face": "each element's outermost atom lies at a depth of 0.0 Å for Sb, 0.4 Å for Fe and 0.5 Å for V", "hse06_gap_eV": 1.44, "r2scan_rvv10_gap_without_spin_orbit_coupling_eV": 0.6, "spin_orbit_coupling_included": true, "bare_ionisation_energy_eV": 4.93, "bare_electron_affinity_eV": 3.48}, "film": {"formula": "Ge2Sb2Te5", "space_group": "P-3m1", "lattice_lengths_A": [4.243, 4.243, 17.33], "face": "(0001)", "cells_in_the_ending": 1, "outer_planes_before_relaxing": "Te, Sb at 1.7 Å", "on_the_relaxed_bare_face": "each element's outermost atom lies at a depth of 0.0 Å for Te, 1.7 Å for Sb and 5.4 Å for Ge", "note": "The lattice lengths are the unstrained crystal's, and the bare levels the strained film's.", "hse06_gap_eV": 0.33, "r2scan_rvv10_gap_without_spin_orbit_coupling_eV": 0.37, "spin_orbit_coupling_included": true, "bare_ionisation_energy_eV": 4.68, "bare_electron_affinity_eV": 4.34}, "fit": "6 cells of Ge₂Sb₂Te₅(0001) on 4 of VFeSb(110), with [11-20] along [1-10], in 93.1 Å² and 240 atoms; the film is strained by +4.1% and −4.4% in the plane and +0.5% along its normal", "values": {"valence_offset_eV": 0.52, "conduction_offset_eV": -0.59, "work_of_separation_J_per_m2": 1.18, "shortest_distance_across_A": 2.47, "interface_dipole_eV": 0.27, "alignment": "straddling (type I), with the lower conduction edge in Ge₂Sb₂Te₅ and the higher valence edge in Ge₂Sb₂Te₅"}, "standard_errors": {}, "definitions": {"valence_offset_eV": "The film's valence edge less the substrate's.", "conduction_offset_eV": "The film's conduction edge less the substrate's.", "work_of_separation_J_per_m2": "The energy to part the interface into two relaxed slabs, with the film still strained.", "shortest_distance_across_A": "The shortest distance between an atom of the substrate and one of the film.", "interface_dipole_eV": "How far joining raises the film's levels against the substrate's, from where a common vacuum level puts them."}, "search": ["the learned potential PET-MAD, with D3's dispersion, relaxed 32 placings, and has a work of separation of 1.34 J/m² for this one", "VFeSb ends, before relaxing and in one cell of its face, in VFeSb, VFeSb at 2.0 Å", "Ge₂Sb₂Te₅ ends, before relaxing and in one cell of its face, in Te, Sb at 1.7 Å"], "other_endings": [], "bonding": "shortest distance across 2.47 Å (Te–Fe, the film's atom first); contacts within 1.17 times their covalent radii and 0.7 Å of both atoms' shortest: Te–Fe 4.3 per nm² at 2.47–2.57 Å, Te–V 7.5 per nm² at 2.74–2.86 Å, Te–Sb 1.1 per nm² at 3.05 Å", "structure": {"cell_A": [[4.058, 0.0, 0.0], [0.0, 22.953, 0.0], [0.0, 0.0, 69.12]], "symbols": "V Fe Sb V Fe Sb V Fe Sb V Fe Sb V Fe Sb V Fe Sb V Fe Sb V Fe Sb V Fe Sb V Fe Sb V Fe Sb V Fe Sb V Fe Sb V Fe Sb V Fe Sb V Fe Sb V Fe Sb V Fe Sb V Fe Sb V Fe Sb V Fe Sb V Fe Sb V Fe Sb V Fe Sb V Fe Sb V Fe Sb V Fe Sb V Fe Sb V Fe Sb V Fe Sb V Fe Sb V Fe Sb V Fe Sb V Fe Sb V Fe Sb V Fe Sb V Fe Sb V Fe Sb V Fe Sb V Fe Sb V Fe Sb V Fe Sb V Fe Sb V Fe Sb Te Sb Te Ge Te Ge Te Sb Te Te Sb Te Ge Te Ge Te Sb Te Te Sb Te Ge Te Ge Te Sb Te Te Sb Te Ge Te Ge Te Sb Te Te Sb Te Ge Te Ge Te Sb Te Te Sb Te Ge Te Ge Te Sb Te Te Sb Te Ge Te Ge Te Sb Te Te Sb Te Ge Te Ge Te Sb Te Te Sb Te Ge Te Ge Te Sb Te Te Sb Te Ge Te Ge Te Sb Te Te Sb Te Ge Te Ge Te Sb Te Te Sb Te Ge Te Ge Te Sb Te", "substrate_atoms": 132, "positions_from_the_learned_potential_A": [[4.06, 22.8, 7.51], [2.03, 4.2, 7.51], [4.06, 2.68, 7.08], [2.03, 2.85, 9.21], [4.06, 1.35, 9.29], [2.03, 22.93, 9.42], [0.0, 22.91, 11.4], [2.03, 4.27, 11.42], [4.06, 2.83, 11.31], [2.03, 2.87, 13.38], [0.0, 1.43, 13.38], [2.03, 0.0, 13.38], [0.0, 0.0, 15.41], [2.03, 4.3, 15.41], [0.0, 2.87, 15.41], [2.03, 2.87, 17.44], [0.0, 1.43, 17.44], [2.03, 0.0, 17.44], [0.0, 0.0, 19.47], [2.03, 4.3, 19.47], [0.0, 2.87, 19.47], [2.03, 2.87, 21.5], [0.0, 1.43, 21.5], [2.03, 0.0, 21.5], [0.0, 22.94, 23.48], [2.03, 4.27, 23.46], [0.0, 2.85, 23.53], [2.04, 2.84, 25.57], [4.05, 1.38, 25.54], [2.03, 22.94, 25.44], [4.05, 22.89, 27.45], [2.04, 4.25, 27.39], [0.01, 2.76, 27.64], [4.06, 5.59, 7.51], [2.03, 9.94, 7.51], [4.06, 8.42, 7.08], [2.03, 8.59, 9.21], [4.06, 7.09, 9.29], [2.03, 5.71, 9.42], [0.0, 5.7, 11.4], [2.03, 10.01, 11.42], [4.06, 8.56, 11.31], [2.03, 8.61, 13.38], [0.0, 7.17, 13.38], [2.03, 5.74, 13.38], [0.0, 5.74, 15.41], [2.03, 10.04, 15.41], [0.0, 8.61, 15.41], [2.03, 8.61, 17.44], [0.0, 7.17, 17.44], [2.03, 5.74, 17.44], [0.0, 5.74, 19.47], [2.03, 10.04, 19.47], [0.0, 8.61, 19.47], [2.03, 8.61, 21.5], [0.0, 7.17, 21.5], [2.03, 5.74, 21.5], [0.01, 5.72, 23.47], [2.02, 10.05, 23.55], [4.05, 8.61, 23.52], [2.02, 8.56, 25.56], [0.02, 7.13, 25.48], [2.04, 5.71, 25.45], [0.03, 5.62, 27.48], [2.01, 9.96, 27.7], [4.04, 8.43, 27.58], [4.06, 11.33, 7.51], [2.03, 15.68, 7.51], [4.06, 14.16, 7.08], [2.03, 14.33, 9.21], [4.06, 12.83, 9.29], [2.03, 11.45, 9.42], [0.0, 11.43, 11.4], [2.03, 15.74, 11.42], [4.06, 14.3, 11.31], [2.03, 14.35, 13.38], [0.0, 12.91, 13.38], [2.03, 11.48, 13.38], [0.0, 11.48, 15.41], [2.03, 15.78, 15.41], [0.0, 14.35, 15.41], [2.03, 14.35, 17.44], [0.0, 12.91, 17.44], [2.03, 11.48, 17.44], [0.0, 11.48, 19.47], [2.03, 15.78, 19.47], [0.0, 14.35, 19.47], [2.03, 14.35, 21.5], [0.0, 12.91, 21.5], [2.03, 11.48, 21.5], [4.05, 11.46, 23.57], [2.03, 15.74, 23.48], [4.05, 14.3, 23.57], [2.03, 14.29, 25.61], [4.04, 12.83, 25.63], [2.01, 11.4, 25.66], [4.02, 11.3, 27.72], [2.02, 15.76, 27.44], [4.05, 14.34, 27.6], [4.06, 17.06, 7.51], [2.03, 21.42, 7.51], [4.06, 19.89, 7.08], [2.03, 20.06, 9.21], [4.06, 18.57, 9.29], [2.03, 17.19, 9.42], [0.0, 17.17, 11.4], [2.03, 21.48, 11.42], [4.06, 20.04, 11.31], [2.03, 20.08, 13.38], [0.0, 18.65, 13.38], [2.03, 17.21, 13.38], [0.0, 17.21, 15.41], [2.03, 21.52, 15.41], [0.0, 20.08, 15.41], [2.03, 20.08, 17.44], [0.0, 18.65, 17.44], [2.03, 17.21, 17.44], [0.0, 17.21, 19.47], [2.03, 21.52, 19.47], [0.0, 20.08, 19.47], [2.03, 20.08, 21.5], [0.0, 18.65, 21.5], [2.03, 17.21, 21.5], [0.0, 17.19, 23.5], [2.03, 21.49, 23.46], [4.06, 20.06, 23.54], [2.03, 20.06, 25.58], [0.0, 18.59, 25.55], [2.03, 17.19, 25.49], [0.0, 17.19, 27.57], [2.03, 21.5, 27.39], [0.0, 20.0, 27.61], [3.96, 17.58, 62.04], [1.92, 18.98, 60.34], [1.92, 16.46, 58.31], [3.95, 17.93, 56.65], [1.93, 19.12, 54.91], [1.92, 16.66, 53.2], [3.95, 17.89, 51.53], [1.92, 19.25, 49.48], [1.93, 16.69, 47.78], [3.96, 17.77, 44.62], [1.92, 19.12, 42.93], [1.93, 16.55, 40.88], [3.95, 17.93, 39.23], [1.93, 19.12, 37.49], [1.92, 16.66, 35.78], [3.96, 17.83, 34.18], [1.93, 19.27, 32.19], [2.04, 17.23, 29.47], [1.93, 13.76, 62.04], [3.95, 15.15, 60.34], [3.95, 12.63, 58.31], [1.92, 14.1, 56.65], [3.96, 15.29, 54.91], [3.95, 12.84, 53.2], [1.93, 14.06, 51.53], [3.95, 15.42, 49.48], [3.95, 12.86, 47.78], [1.93, 13.95, 44.62], [3.95, 15.29, 42.93], [3.95, 12.72, 40.88], [1.92, 14.1, 39.23], [3.96, 15.29, 37.49], [3.95, 12.84, 35.78], [1.94, 14.35, 33.82], [3.94, 15.72, 32.1], [3.97, 12.72, 30.14], [3.96, 9.93, 62.04], [1.92, 11.33, 60.34], [1.92, 8.81, 58.31], [3.95, 10.28, 56.65], [1.93, 11.47, 54.91], [1.92, 9.01, 53.2], [3.95, 10.24, 51.53], [1.92, 11.59, 49.48], [1.93, 9.04, 47.78], [3.96, 10.12, 44.62], [1.92, 11.46, 42.93], [1.93, 8.9, 40.88], [3.95, 10.28, 39.23], [1.93, 11.47, 37.49], [1.92, 9.01, 35.78], [3.96, 10.34, 34.08], [1.93, 11.59, 32.05], [1.97, 9.37, 30.23], [1.93, 6.11, 62.04], [3.95, 7.5, 60.34], [3.95, 4.98, 58.31], [1.92, 6.45, 56.65], [3.96, 7.64, 54.91], [3.95, 5.18, 53.2], [1.93, 6.41, 51.53], [3.95, 7.77, 49.48], [3.95, 5.21, 47.78], [1.93, 6.29, 44.62], [3.95, 7.64, 42.93], [3.95, 5.07, 40.88], [1.92, 6.45, 39.23], [3.96, 7.64, 37.49], [3.95, 5.18, 35.78], [1.95, 6.48, 33.96], [4.02, 7.78, 31.98], [2.04, 5.85, 29.32], [3.96, 2.28, 62.04], [1.92, 3.67, 60.34], [1.92, 1.16, 58.31], [3.95, 2.63, 56.65], [1.93, 3.82, 54.91], [1.92, 1.36, 53.2], [3.95, 2.59, 51.53], [1.92, 3.94, 49.48], [1.93, 1.39, 47.78], [3.96, 2.47, 44.62], [1.92, 3.81, 42.93], [1.93, 1.25, 40.88], [3.95, 2.63, 39.23], [1.93, 3.82, 37.49], [1.92, 1.36, 35.78], [3.95, 2.64, 34.18], [0.79, 4.9, 31.78], [2.02, 0.25, 29.28], [1.93, 21.41, 62.04], [3.95, 22.8, 60.34], [3.95, 20.28, 58.31], [1.92, 21.75, 56.65], [3.96, 22.94, 54.91], [3.95, 20.49, 53.2], [1.93, 21.71, 51.53], [3.95, 0.12, 49.48], [3.95, 20.51, 47.78], [1.93, 21.6, 44.62], [3.95, 22.94, 42.93], [3.95, 20.37, 40.88], [1.92, 21.75, 39.23], [3.96, 22.94, 37.49], [3.95, 20.49, 35.78], [1.94, 21.9, 33.97], [3.97, 0.27, 32.17], [3.97, 20.6, 30.74]], "relaxed_positions_A": [[4.06, 22.8, 7.51], [2.03, 4.2, 7.51], [4.06, 2.68, 7.08], [2.03, 2.85, 9.21], [4.06, 1.35, 9.29], [2.03, 22.93, 9.42], [0.0, 22.91, 11.4], [2.03, 4.27, 11.42], [4.06, 2.83, 11.31], [2.03, 2.87, 13.38], [0.0, 1.43, 13.38], [2.03, 0.0, 13.38], [0.0, 0.0, 15.41], [2.03, 4.3, 15.41], [0.0, 2.87, 15.41], [2.03, 2.87, 17.44], [0.0, 1.43, 17.44], [2.03, 0.0, 17.44], [0.0, 0.0, 19.47], [2.03, 4.3, 19.47], [0.0, 2.87, 19.47], [2.03, 2.87, 21.5], [0.0, 1.43, 21.5], [2.03, 0.0, 21.5], [0.0, 22.95, 23.49], [2.03, 4.3, 23.49], [0.0, 2.87, 23.53], [2.03, 2.89, 25.57], [4.06, 1.44, 25.58], [2.03, 22.99, 25.46], [4.05, 23.0, 27.48], [2.04, 4.36, 27.45], [0.01, 2.89, 27.63], [4.06, 5.59, 7.51], [2.03, 9.94, 7.51], [4.06, 8.42, 7.08], [2.03, 8.59, 9.21], [4.06, 7.09, 9.29], [2.03, 5.71, 9.42], [0.0, 5.7, 11.4], [2.03, 10.01, 11.42], [4.06, 8.56, 11.31], [2.03, 8.61, 13.38], [0.0, 7.17, 13.38], [2.03, 5.74, 13.38], [0.0, 5.74, 15.41], [2.03, 10.04, 15.41], [0.0, 8.61, 15.41], [2.03, 8.61, 17.44], [0.0, 7.17, 17.44], [2.03, 5.74, 17.44], [0.0, 5.74, 19.47], [2.03, 10.04, 19.47], [0.0, 8.61, 19.47], [2.03, 8.61, 21.5], [0.0, 7.17, 21.5], [2.03, 5.74, 21.5], [0.01, 5.73, 23.48], [2.02, 10.07, 23.58], [4.05, 8.63, 23.51], [2.02, 8.61, 25.55], [0.01, 7.17, 25.51], [2.04, 5.76, 25.46], [0.04, 5.73, 27.49], [2.0, 10.08, 27.75], [4.04, 8.54, 27.57], [4.06, 11.33, 7.51], [2.03, 15.68, 7.51], [4.06, 14.16, 7.08], [2.03, 14.33, 9.21], [4.06, 12.83, 9.29], [2.03, 11.45, 9.42], [0.0, 11.43, 11.4], [2.03, 15.74, 11.42], [4.06, 14.3, 11.31], [2.03, 14.35, 13.38], [0.0, 12.91, 13.38], [2.03, 11.48, 13.38], [0.0, 11.48, 15.41], [2.03, 15.78, 15.41], [0.0, 14.35, 15.41], [2.03, 14.35, 17.44], [0.0, 12.91, 17.44], [2.03, 11.48, 17.44], [0.0, 11.48, 19.47], [2.03, 15.78, 19.47], [0.0, 14.35, 19.47], [2.03, 14.35, 21.5], [0.0, 12.91, 21.5], [2.03, 11.48, 21.5], [4.05, 11.49, 23.57], [2.03, 15.76, 23.52], [4.06, 14.32, 23.56], [2.03, 14.35, 25.6], [4.05, 12.88, 25.64], [2.02, 11.47, 25.66], [4.04, 11.4, 27.71], [2.03, 15.85, 27.49], [4.07, 14.42, 27.59], [4.06, 17.06, 7.51], [2.03, 21.42, 7.51], [4.06, 19.89, 7.08], [2.03, 20.06, 9.21], [4.06, 18.57, 9.29], [2.03, 17.19, 9.42], [0.0, 17.17, 11.4], [2.03, 21.48, 11.42], [4.06, 20.04, 11.31], [2.03, 20.08, 13.38], [0.0, 18.65, 13.38], [2.03, 17.21, 13.38], [0.0, 17.21, 15.41], [2.03, 21.52, 15.41], [0.0, 20.08, 15.41], [2.03, 20.08, 17.44], [0.0, 18.65, 17.44], [2.03, 17.21, 17.44], [0.0, 17.21, 19.47], [2.03, 21.52, 19.47], [0.0, 20.08, 19.47], [2.03, 20.08, 21.5], [0.0, 18.65, 21.5], [2.03, 17.21, 21.5], [0.01, 17.2, 23.5], [2.03, 21.51, 23.5], [4.06, 20.07, 23.54], [2.04, 20.12, 25.58], [0.02, 18.64, 25.58], [2.05, 17.24, 25.5], [0.03, 17.26, 27.55], [2.04, 21.6, 27.47], [0.02, 20.12, 27.59], [3.92, 17.6, 62.1], [1.89, 18.99, 60.4], [1.89, 16.47, 58.37], [3.91, 17.94, 56.71], [1.89, 19.13, 54.97], [1.89, 16.67, 53.26], [3.92, 17.9, 51.59], [1.89, 19.26, 49.54], [1.89, 16.7, 47.84], [3.92, 17.78, 44.68], [1.89, 19.13, 42.99], [1.89, 16.56, 40.94], [3.91, 17.94, 39.29], [1.89, 19.13, 37.55], [1.89, 16.67, 35.84], [3.92, 17.86, 34.22], [1.89, 19.3, 32.19], [2.12, 17.32, 29.5], [1.89, 13.77, 62.1], [3.92, 15.16, 60.4], [3.92, 12.65, 58.37], [1.89, 14.12, 56.71], [3.92, 15.31, 54.97], [3.91, 12.85, 53.26], [1.89, 14.08, 51.59], [3.92, 15.43, 49.54], [3.92, 12.88, 47.84], [1.89, 13.96, 44.68], [3.92, 15.3, 42.99], [3.92, 12.74, 40.94], [1.89, 14.12, 39.29], [3.92, 15.31, 37.55], [3.91, 12.85, 35.84], [1.89, 14.26, 34.07], [3.85, 15.77, 32.24], [3.96, 12.78, 30.17], [3.92, 9.95, 62.1], [1.89, 11.34, 60.4], [1.89, 8.82, 58.37], [3.91, 10.29, 56.71], [1.89, 11.48, 54.97], [1.89, 9.02, 53.26], [3.92, 10.25, 51.59], [1.89, 11.61, 49.54], [1.89, 9.05, 47.84], [3.92, 10.13, 44.68], [1.89, 11.48, 42.99], [1.89, 8.91, 40.94], [3.91, 10.29, 39.29], [1.89, 11.48, 37.55], [1.89, 9.02, 35.84], [3.93, 10.44, 34.22], [1.92, 11.72, 32.13], [1.96, 9.47, 30.24], [1.89, 6.12, 62.1], [3.92, 7.51, 60.4], [3.92, 4.99, 58.37], [1.89, 6.46, 56.71], [3.92, 7.66, 54.97], [3.91, 5.2, 53.26], [1.89, 6.43, 51.59], [3.92, 7.78, 49.54], [3.92, 5.22, 47.84], [1.89, 6.31, 44.68], [3.92, 7.65, 42.99], [3.92, 5.09, 40.94], [1.89, 6.46, 39.29], [3.92, 7.66, 37.55], [3.91, 5.2, 35.84], [1.91, 6.42, 33.98], [3.99, 8.03, 31.96], [2.04, 5.93, 29.35], [3.92, 2.3, 62.1], [1.89, 3.69, 60.4], [1.89, 1.17, 58.37], [3.91, 2.64, 56.71], [1.89, 3.83, 54.97], [1.89, 1.37, 53.26], [3.92, 2.6, 51.59], [1.89, 3.96, 49.54], [1.89, 1.4, 47.84], [3.92, 2.48, 44.68], [1.89, 3.83, 42.99], [1.89, 1.26, 40.94], [3.91, 2.64, 39.29], [1.89, 3.83, 37.55], [1.89, 1.37, 35.84], [3.91, 2.59, 34.24], [0.55, 5.16, 31.69], [2.02, 0.36, 29.32], [1.89, 21.42, 62.1], [3.92, 22.82, 60.4], [3.92, 20.3, 58.37], [1.89, 21.77, 56.71], [3.92, 22.96, 54.97], [3.91, 20.5, 53.26], [1.89, 21.73, 51.59], [3.92, 0.13, 49.54], [3.92, 20.53, 47.84], [1.89, 21.61, 44.68], [3.92, 22.95, 42.99], [3.92, 20.39, 40.94], [1.89, 21.77, 39.29], [3.92, 22.96, 37.55], [3.91, 20.5, 35.84], [1.89, 21.81, 34.13], [3.91, 0.29, 32.29], [3.93, 20.69, 30.78]], "largest_force_eV_per_A": 0.051}, "notes_on_the_results": {"warnings": ["The slab of VFeSb carries a field, by which its levels are put 0.17 eV lower at the interface than in its middle. The values are less sure for that.", "Alone, the slab of VFeSb has states deep in its gap, as a face that isn't fully reconstructed does. Its bare levels, the dipole and the work may therefore be far from a real surface's, and so may the line-up where the crystals hardly bond.", "The joined cell has next to no gap in r²SCAN, so the offsets depend on how the states there are filled.", "The joined cell has rearranged, moving an atom of Te in Ge₂Sb₂Te₅ by 2.3 Å, and another search could end elsewhere."]}, "run_times": ["structure search with the learned potential PET-MAD and D3 (240 atoms): 572 s on 16 vCPUs (AMD EPYC).", "r²SCAN+rVV10 potentials and edges of a bulk crystal in our DFT code, 2 runs (3 to 9 atoms): 7 to 9 s each on 16 vCPUs (AMD EPYC, Intel Xeon).", "HSE06 band edges of a bulk crystal in our DFT code, 2 runs (3 to 9 atoms): 13 to 17 s each on 16 vCPUs (AMD EPYC).", "r²SCAN+rVV10 relaxation of a slab in our DFT code (240 atoms): 1,716 s on 60 vCPUs (Intel Xeon).", "r²SCAN+rVV10 single point of a slab in our DFT code (240 atoms): 821 s on 60 vCPUs (Intel Xeon).", "r²SCAN+rVV10 relaxation of a slab in our DFT code, 2 runs (108 to 132 atoms): 343 to 605 s each on 16 vCPUs (AMD EPYC, Intel Xeon).", "r²SCAN+rVV10 single point of a slab in our DFT code, 2 runs (108 to 132 atoms): 250 to 262 s each on 16 vCPUs (AMD EPYC, Intel Xeon)."]}